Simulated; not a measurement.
{"material": "P4₁2₁2 TeO₂(101) on P3₁21 GaAsO₄(0001)", "family": "junctions of semiconductors and insulators", "design": {"substrate": "GaAsO4", "film": "TeO2", "fit": 1}, "method": "One abrupt interface between two stoichiometric slabs in vacuum, at 0 K, with the film strained to the substrate. Indices are on the axes of each space group's standard setting. Each crystal was relaxed beforehand in r²SCAN+rVV10 in VASP. The learned potential PET-MAD ranked its faces and endings, and with D3 chose the arrangement, and but for magnetic metals and some other magnets set the film's thinning and inner displacements and each slab's far face, which DFT holds as they are. r²SCAN+rVV10 in our DFT code (PAW, 480 eV, dipole correction) relaxed up to 6 Å on each side of the interface, and the same atoms of each slab alone, for up to three pairs of endings. The values are those of the pair with the highest work of separation less the cost of its two cuts, which is the potential's less what the bare slabs gain in DFT. Band edges are those of the unstrained bulk crystals in HSE06, plus any spin–orbit shift from r²SCAN in VASP, lined up by the atoms' potentials in each slab's middle, and followed to the interface along any field there.", "check_against_measurements": {"summary": "The valence offsets were compared with published measurements on 103 pairs, whatever face was measured, and the conduction offsets on 40, many of them derived from measured gaps. They were 0.91 and 0.93 eV off (root mean square). Half of the valence offsets were within 0.38 eV, but 19 missed by over 1 eV, and the worst by 3.9 eV. Sorted afterwards, those with a face that is said to be made neutral by a partly filled plane, or with a warning of a field, did no better than predicting no change, and those with a gap of over 6 eV were about 1.2 eV off. The work and the dipole are unchecked. About a fifth of the library was added after this comparison: most of its magnets, ordered alloys and semimetals, every crystal of over 24 atoms, and those with Pr, Nd or a noble gas.", "properties": {"valence offset": {"bar": "missed, with a mean error in a change of 0.92 eV, against a bar of 0.35 and 1.76 for predicting no change", "least_change_taken_as_resolved": "0.95 eV"}, "conduction offset": {"bar": "missed, with a mean error in a change of 0.70 eV, against a bar of 0.35 and 1.42 for predicting no change", "least_change_taken_as_resolved": "0.95 eV"}}}, "warnings": ["Nothing tests how far the two crystals would react in time, or whether this interface could be grown. Other faces, endings or oxygen contents can give very different values."], "caution": "Some of these results are doubtful; see the notes after them.", "substrate": {"formula": "GaAsO4", "space_group": "P3_121", "lattice_lengths_A": [4.926, 4.926, 11.423], "face": "(0001)", "cells_in_the_ending": 4, "outer_planes_before_relaxing": "Ga₂, O₄ at 0.5 Å, O₄ at 1.5 Å, As₄ at 1.9 Å", "on_the_relaxed_bare_face": "each element's outermost atom lies at a depth of 0.0 Å for O, 0.6 Å for Ga and 1.2 Å for As", "hse06_gap_eV": 5.31, "r2scan_rvv10_gap_without_spin_orbit_coupling_eV": 4.0, "spin_orbit_coupling_included": true, "bare_ionisation_energy_eV": 9.37, "bare_electron_affinity_eV": 4.06}, "film": {"formula": "TeO2", "space_group": "P4_12_12", "lattice_lengths_A": [4.776, 4.776, 7.6], "face": "(101)", "cells_in_the_ending": 1, "outer_planes_before_relaxing": "TeO₂, TeO at 0.9 Å, O at 1.2 Å, TeO at 1.7 Å", "on_the_relaxed_bare_face": "each element's outermost atom lies at a depth of 0.0 Å for O and 0.0 Å for Te", "note": "The lattice lengths are the unstrained crystal's, and the bare levels the strained film's.", "hse06_gap_eV": 4.13, "r2scan_rvv10_gap_without_spin_orbit_coupling_eV": 3.46, "spin_orbit_coupling_included": true, "bare_ionisation_energy_eV": 7.07, "bare_electron_affinity_eV": 2.95}, "fit": "2 cells of TeO₂(101) on 4 of GaAsO₄(0001), with [1-1-1] along [11-20], in 84.1 Å² and 240 atoms; the film is strained by +3.1% and −5.0% in the plane and +0.1% along its normal", "values": {"work_of_separation_J_per_m2": 1.28, "shortest_distance_across_A": 1.85}, "standard_errors": {}, "definitions": {"work_of_separation_J_per_m2": "The energy to part the interface into two relaxed slabs, with the film still strained.", "shortest_distance_across_A": "The shortest distance between an atom of the substrate and one of the film."}, "search": ["the learned potential PET-MAD, with D3's dispersion, relaxed 96 placings, and has a work of separation of 1.32 J/m² for this one", "GaAsO₄(0001) is made neutral by a partly filled outer plane, and ends, before relaxing and in 4 cells of its face, in Ga₂, O₄ at 0.5 Å, O₄ at 1.5 Å, As₄ at 1.9 Å", "TeO₂ ends, before relaxing and in one cell of its face, in TeO₂, TeO at 0.9 Å, O at 1.2 Å, TeO at 1.7 Å", "TeO₂ is chiral, and the search may have laid it in either hand"], "bonding": "shortest distance across 1.85 Å (O–Ga, the film's atom first); contacts within 1.17 times their covalent radii and 0.7 Å of both atoms' shortest: O–Ga 4.8 per nm² at 1.85–1.89 Å, Te–O 2.4 per nm² at 2.02 Å", "structure": {"cell_A": [[9.852, 0.0, 0.0], [-4.926, 8.532, 0.0], [0.0, 0.0, 51.2]], "symbols": "Ga Ga O O O O O O O O As As As As O O O O O O O O Ga Ga Ga Ga O O O O O O O O As As As As O O O O O O O O Ga Ga Ga Ga O O O O O O O O As As As As O O O O O O O O Ga Ga Ga Ga O O O O O O O O As As As As O O O O O O O O Ga Ga Ga Ga O O O O O O O O As As As As O O O O O O O O Ga Ga Te O O O Te O O Te O O O Te Te O O O Te O O Te O O O Te Te O O O Te O O Te O O O Te Te O O O Te O O Te O O O Te Te O O O Te O O Te O O O Te Te O O O Te O O Te O O O Te Te O O O Te O O Te O O O Te Te O O O Te O O Te O O O Te Te O O O Te O O Te O O O Te Te O O O Te O O Te O O O Te", "substrate_atoms": 120, "positions_from_the_learned_potential_A": [[-2.51, 5.53, 7.01], [4.88, 1.26, 6.97], [6.33, 0.18, 6.5], [5.84, 4.57, 6.59], [3.4, 0.29, 6.6], [-1.09, 4.41, 6.52], [0.31, 6.69, 8.03], [3.99, 2.81, 7.18], [-3.39, 7.11, 7.15], [7.69, 2.4, 8.03], [1.41, 7.93, 8.07], [4.76, 4.16, 7.85], [-2.62, 8.44, 7.84], [-1.06, 3.64, 8.08], [5.53, 0.83, 8.76], [3.65, 5.36, 8.23], [1.2, 1.1, 8.24], [-1.85, 5.08, 8.79], [2.88, 7.89, 8.9], [5.51, 3.79, 9.3], [-1.88, 8.07, 9.3], [0.43, 3.59, 8.88], [3.78, 6.48, 9.73], [6.36, 2.22, 9.76], [-1.05, 6.51, 9.76], [1.31, 2.19, 9.75], [7.97, 2.64, 10.51], [5.47, 6.77, 10.39], [3.01, 2.49, 10.38], [0.56, 6.9, 10.51], [2.95, 5.91, 11.27], [5.45, 1.76, 11.36], [-1.93, 6.03, 11.36], [0.49, 1.63, 11.29], [-1.09, 1.89, 11.77], [-3.55, 6.16, 11.77], [3.83, 1.89, 11.77], [1.37, 6.16, 11.77], [8.14, 0.37, 12.19], [5.68, 4.64, 12.19], [3.22, 0.37, 12.19], [0.75, 4.64, 12.19], [1.13, 7.15, 13.13], [3.6, 2.88, 13.13], [-3.79, 7.15, 13.13], [-1.33, 2.88, 13.13], [7.12, 0.0, 13.68], [4.66, 4.27, 13.68], [-2.73, 8.53, 13.68], [-0.26, 4.27, 13.68], [6.06, 1.39, 14.22], [3.6, 5.65, 14.22], [1.13, 1.39, 14.22], [-1.33, 5.65, 14.22], [3.22, 8.16, 15.17], [5.68, 3.89, 15.17], [-1.71, 8.16, 15.17], [0.75, 3.89, 15.17], [3.83, 6.64, 15.58], [6.3, 2.37, 15.58], [-1.09, 6.64, 15.58], [1.37, 2.37, 15.58], [7.92, 2.6, 16.0], [5.46, 6.87, 16.0], [3.0, 2.6, 16.0], [0.53, 6.87, 16.0], [3.1, 5.94, 16.94], [5.56, 1.68, 16.94], [-1.83, 5.94, 16.94], [0.63, 1.68, 16.94], [-1.1, 1.9, 17.49], [6.29, 6.17, 17.49], [3.83, 1.9, 17.49], [1.36, 6.17, 17.49], [8.08, 0.29, 18.03], [5.62, 4.55, 18.03], [3.16, 0.29, 18.03], [0.7, 4.55, 18.03], [1.18, 7.24, 18.98], [3.64, 2.97, 18.98], [-3.75, 7.24, 18.98], [-1.29, 2.97, 18.98], [7.11, 0.0, 19.39], [4.65, 4.27, 19.39], [2.18, 0.0, 19.39], [-0.28, 4.27, 19.39], [6.12, 1.31, 19.75], [3.65, 5.57, 19.75], [1.22, 1.3, 19.86], [-1.25, 5.56, 19.86], [3.12, 8.23, 20.76], [5.58, 3.97, 20.76], [-1.78, 8.2, 20.74], [0.68, 3.93, 20.74], [3.84, 6.62, 21.23], [6.3, 2.36, 21.23], [-1.21, 6.59, 21.39], [1.25, 2.32, 21.39], [7.98, 2.54, 21.88], [5.51, 6.81, 21.88], [2.91, 2.82, 22.09], [0.45, 7.09, 22.09], [2.89, 5.8, 22.58], [5.36, 1.54, 22.58], [-2.06, 5.8, 22.82], [0.4, 1.53, 22.82], [8.6, 1.7, 23.21], [6.14, 5.96, 23.21], [3.82, 1.87, 23.13], [1.36, 6.13, 23.13], [7.85, 0.29, 23.66], [5.38, 4.56, 23.66], [3.01, 0.42, 23.39], [0.54, 4.68, 23.39], [1.55, 6.66, 24.76], [4.01, 2.4, 24.76], [-3.79, 7.06, 24.53], [-1.33, 2.79, 24.52], [-2.71, 8.48, 24.95], [-0.24, 4.21, 24.95], [3.16, 6.79, 44.66], [7.03, 4.11, 44.49], [4.36, 1.0, 44.7], [-2.62, 7.72, 44.18], [-0.75, 7.68, 43.93], [4.46, 5.8, 43.7], [4.62, 3.14, 43.09], [-1.7, 4.06, 42.97], [-0.94, 5.77, 42.84], [6.48, 5.15, 42.01], [-0.5, 8.33, 42.16], [4.68, 4.69, 41.89], [3.46, 1.16, 40.77], [5.28, 3.14, 40.59], [-2.78, 8.36, 40.53], [5.28, 6.49, 39.96], [-2.67, 6.39, 39.75], [4.81, 0.55, 39.55], [0.03, 6.27, 39.06], [6.11, 2.91, 38.89], [6.89, 4.63, 38.67], [4.4, 3.99, 38.06], [-2.49, 7.22, 38.07], [0.11, 7.77, 37.88], [-3.56, 8.53, 36.68], [0.75, 6.2, 36.53], [5.02, 7.12, 36.54], [3.2, 5.28, 35.91], [5.09, 5.18, 35.7], [-2.2, 7.87, 35.51], [-2.06, 5.06, 35.01], [1.55, 5.97, 34.84], [4.8, 3.42, 34.62], [-0.16, 7.05, 34.02], [5.27, 6.01, 34.02], [-1.98, 6.56, 33.83], [4.2, 7.32, 32.63], [-1.34, 4.99, 32.49], [2.92, 5.92, 32.49], [-1.36, 8.34, 31.86], [0.54, 8.24, 31.66], [5.56, 6.66, 31.46], [5.7, 3.85, 30.97], [-0.57, 4.77, 30.77], [0.34, 6.43, 30.56], [-2.19, 5.95, 30.15], [3.19, 4.78, 29.94], [5.93, 5.33, 29.73], [4.63, 1.86, 28.69], [6.98, 3.91, 28.61], [3.39, 0.41, 28.38], [-3.22, 6.92, 27.68], [-1.32, 7.05, 27.59], [3.4, 5.73, 27.35], [0.97, 7.26, 27.18], [7.3, 3.44, 26.78], [-1.44, 4.98, 26.19], [5.58, 4.49, 26.43], [-1.23, 7.85, 25.88], [3.88, 4.18, 25.69], [5.62, 2.53, 44.66], [4.57, 8.37, 44.49], [1.9, 5.27, 44.7], [-0.16, 3.46, 44.18], [1.71, 3.41, 43.93], [6.92, 1.54, 43.7], [2.16, 7.41, 43.09], [-4.16, 8.32, 42.97], [1.53, 1.51, 42.84], [8.94, 0.89, 42.01], [1.97, 4.07, 42.16], [7.14, 0.43, 41.89], [0.99, 5.42, 40.77], [2.82, 7.4, 40.59], [-0.32, 4.09, 40.53], [7.74, 2.23, 39.96], [-0.2, 2.13, 39.75], [2.35, 4.81, 39.55], [2.49, 2.0, 39.06], [3.65, 7.18, 38.89], [9.35, 0.36, 38.67], [1.93, 8.25, 38.06], [-0.02, 2.95, 38.07], [2.58, 3.51, 37.88], [-1.1, 4.26, 36.68], [3.21, 1.93, 36.53], [7.48, 2.86, 36.54], [5.66, 1.02, 35.91], [7.56, 0.92, 35.7], [0.26, 3.61, 35.51], [0.4, 0.79, 35.01], [4.02, 1.7, 34.84], [2.34, 7.69, 34.62], [2.31, 2.78, 34.02], [7.74, 1.75, 34.02], [0.48, 2.3, 33.83], [6.66, 3.05, 32.63], [1.12, 0.72, 32.49], [5.39, 1.65, 32.49], [1.1, 4.08, 31.86], [3.0, 3.98, 31.66], [8.02, 2.4, 31.46], [3.23, 8.12, 30.97], [1.89, 0.5, 30.77], [2.81, 2.16, 30.56], [0.27, 1.69, 30.15], [5.65, 0.52, 29.94], [8.4, 1.07, 29.73], [2.16, 6.12, 28.69], [4.52, 8.17, 28.61], [0.93, 4.68, 28.38], [-0.76, 2.66, 27.68], [1.14, 2.79, 27.59], [5.86, 1.46, 27.35], [3.43, 3.0, 27.18], [4.83, 7.7, 26.78], [1.02, 0.71, 26.19], [8.04, 0.22, 26.43], [1.23, 3.59, 25.88], [1.41, 8.44, 25.69]], "relaxed_positions_A": [[-2.51, 5.53, 7.01], [4.88, 1.26, 6.97], [6.33, 0.18, 6.5], [5.84, 4.57, 6.59], [3.4, 0.29, 6.6], [-1.09, 4.41, 6.52], [0.31, 6.69, 8.03], [3.99, 2.81, 7.18], [-3.39, 7.11, 7.15], [7.69, 2.4, 8.03], [1.41, 7.93, 8.07], [4.76, 4.16, 7.85], [-2.62, 8.44, 7.84], [-1.06, 3.64, 8.08], [5.53, 0.83, 8.76], [3.65, 5.36, 8.23], [1.2, 1.1, 8.24], [-1.85, 5.08, 8.79], [2.88, 7.89, 8.9], [5.51, 3.79, 9.3], [-1.88, 8.07, 9.3], [0.43, 3.59, 8.88], [3.78, 6.48, 9.73], [6.36, 2.22, 9.76], [-1.05, 6.51, 9.76], [1.31, 2.19, 9.75], [7.97, 2.64, 10.51], [5.47, 6.77, 10.39], [3.01, 2.49, 10.38], [0.56, 6.9, 10.51], [2.95, 5.91, 11.27], [5.45, 1.76, 11.36], [-1.93, 6.03, 11.36], [0.49, 1.63, 11.29], [-1.09, 1.89, 11.77], [-3.55, 6.16, 11.77], [3.83, 1.89, 11.77], [1.37, 6.16, 11.77], [8.14, 0.37, 12.19], [5.68, 4.64, 12.19], [3.22, 0.37, 12.19], [0.75, 4.64, 12.19], [1.13, 7.15, 13.13], [3.6, 2.88, 13.13], [-3.79, 7.15, 13.13], [-1.33, 2.88, 13.13], [7.12, 0.0, 13.68], [4.66, 4.27, 13.68], [-2.73, 8.53, 13.68], [-0.26, 4.27, 13.68], [6.06, 1.39, 14.22], [3.6, 5.65, 14.22], [1.13, 1.39, 14.22], [-1.33, 5.65, 14.22], [3.22, 8.16, 15.17], [5.68, 3.89, 15.17], [-1.71, 8.16, 15.17], [0.75, 3.89, 15.17], [3.83, 6.64, 15.58], [6.3, 2.37, 15.58], [-1.09, 6.64, 15.58], [1.37, 2.37, 15.58], [7.92, 2.6, 16.0], [5.46, 6.87, 16.0], [3.0, 2.6, 16.0], [0.53, 6.87, 16.0], [3.1, 5.94, 16.94], [5.56, 1.68, 16.94], [-1.83, 5.94, 16.94], [0.63, 1.68, 16.94], [-1.1, 1.9, 17.49], [6.29, 6.17, 17.49], [3.83, 1.9, 17.49], [1.36, 6.17, 17.49], [8.08, 0.29, 18.03], [5.62, 4.55, 18.03], [3.16, 0.29, 18.03], [0.7, 4.55, 18.03], [1.18, 7.24, 18.98], [3.64, 2.97, 18.98], [-3.75, 7.24, 18.98], [-1.29, 2.97, 18.98], [7.11, 0.0, 19.39], [4.65, 4.27, 19.39], [2.18, 0.0, 19.39], [-0.28, 4.27, 19.39], [6.11, 1.3, 19.75], [3.65, 5.57, 19.75], [1.22, 1.3, 19.85], [-1.25, 5.56, 19.85], [3.14, 8.24, 20.74], [5.61, 3.97, 20.74], [-1.76, 8.21, 20.72], [0.7, 3.94, 20.72], [3.85, 6.63, 21.23], [6.31, 2.36, 21.23], [-1.19, 6.6, 21.38], [1.27, 2.33, 21.38], [8.0, 2.54, 21.85], [5.54, 6.8, 21.85], [2.94, 2.81, 22.08], [0.47, 7.08, 22.08], [2.91, 5.81, 22.58], [5.37, 1.54, 22.58], [-2.03, 5.79, 22.8], [0.43, 1.53, 22.8], [8.62, 1.68, 23.18], [6.16, 5.94, 23.18], [3.83, 1.87, 23.13], [1.37, 6.13, 23.13], [7.88, 0.27, 23.61], [5.42, 4.53, 23.61], [3.03, 0.41, 23.39], [0.56, 4.67, 23.39], [1.53, 6.67, 24.75], [4.0, 2.4, 24.75], [-3.79, 7.04, 24.49], [-1.32, 2.77, 24.49], [-2.72, 8.47, 24.93], [-0.26, 4.2, 24.93], [3.15, 6.78, 44.66], [7.02, 4.09, 44.49], [4.35, 0.99, 44.7], [-2.63, 7.71, 44.18], [-0.77, 7.66, 43.93], [4.45, 5.79, 43.7], [4.61, 3.12, 43.09], [-1.71, 4.04, 42.97], [-0.95, 5.76, 42.84], [6.47, 5.14, 42.01], [-0.51, 8.32, 42.16], [4.67, 4.68, 41.89], [3.45, 1.14, 40.77], [5.27, 3.12, 40.59], [-2.79, 8.34, 40.53], [5.26, 6.48, 39.96], [-2.68, 6.38, 39.75], [4.8, 0.53, 39.55], [0.02, 6.25, 39.06], [6.1, 2.9, 38.89], [6.88, 4.61, 38.67], [4.39, 3.97, 38.06], [-2.5, 7.21, 38.07], [0.1, 7.76, 37.88], [-3.57, 8.51, 36.68], [0.74, 6.18, 36.53], [5.01, 7.11, 36.54], [3.19, 5.27, 35.9], [5.08, 5.17, 35.7], [-2.21, 7.86, 35.51], [-2.08, 5.05, 35.01], [1.54, 5.96, 34.84], [4.79, 3.41, 34.62], [-0.17, 7.03, 34.02], [5.26, 6.0, 34.02], [-1.99, 6.55, 33.83], [4.19, 7.3, 32.63], [-1.35, 4.97, 32.49], [2.91, 5.9, 32.49], [-1.37, 8.33, 31.86], [0.53, 8.23, 31.66], [5.55, 6.65, 31.46], [5.68, 3.84, 30.96], [-0.58, 4.75, 30.79], [0.33, 6.41, 30.56], [-2.2, 5.92, 30.13], [3.17, 4.76, 29.93], [5.92, 5.32, 29.75], [4.63, 1.83, 28.7], [6.92, 3.89, 28.58], [3.38, 0.4, 28.38], [-3.25, 6.94, 27.68], [-1.36, 7.07, 27.59], [3.38, 5.7, 27.35], [0.98, 7.26, 27.18], [7.28, 3.44, 26.76], [-1.47, 4.96, 26.17], [5.59, 4.5, 26.37], [-1.26, 7.84, 25.88], [3.86, 4.17, 25.72], [5.61, 2.51, 44.66], [4.56, 8.36, 44.49], [1.89, 5.25, 44.7], [-0.17, 3.44, 44.18], [1.7, 3.4, 43.93], [6.91, 1.52, 43.7], [2.15, 7.39, 43.09], [-4.17, 8.31, 42.97], [1.52, 1.49, 42.84], [8.93, 0.87, 42.01], [1.96, 4.05, 42.16], [7.13, 0.41, 41.89], [0.98, 5.41, 40.77], [2.81, 7.39, 40.59], [-0.33, 4.08, 40.53], [7.73, 2.21, 39.96], [-0.22, 2.11, 39.75], [2.34, 4.8, 39.55], [2.48, 1.99, 39.06], [3.63, 7.16, 38.89], [9.34, 0.35, 38.67], [1.92, 8.24, 38.06], [-0.03, 2.94, 38.07], [2.57, 3.49, 37.88], [-1.11, 4.25, 36.68], [3.2, 1.91, 36.53], [7.47, 2.84, 36.54], [5.65, 1.0, 35.9], [7.54, 0.9, 35.7], [0.25, 3.59, 35.51], [0.39, 0.78, 35.01], [4.01, 1.69, 34.84], [2.33, 7.67, 34.62], [2.29, 2.76, 34.02], [7.73, 1.73, 34.02], [0.47, 2.28, 33.83], [6.65, 3.04, 32.63], [1.11, 0.71, 32.49], [5.38, 1.64, 32.49], [1.09, 4.06, 31.86], [2.99, 3.96, 31.66], [8.01, 2.38, 31.46], [3.22, 8.1, 30.96], [1.88, 0.49, 30.79], [2.79, 2.15, 30.56], [0.26, 1.66, 30.13], [5.64, 0.5, 29.93], [8.38, 1.06, 29.75], [2.17, 6.1, 28.7], [4.46, 8.15, 28.58], [0.92, 4.67, 28.38], [-0.78, 2.67, 27.68], [1.1, 2.8, 27.59], [5.84, 1.44, 27.35], [3.44, 2.99, 27.18], [4.81, 7.7, 26.76], [1.0, 0.69, 26.17], [8.05, 0.23, 26.37], [1.21, 3.58, 25.88], [1.4, 8.44, 25.72]], "largest_force_eV_per_A": 0.041}, "notes_on_the_results": {"warnings": ["GaAsO₄'s bare levels, and so the dipole, are those of its partly filled plane, and may be far from a real surface's. So may the line-up, where the crystals hardly bond.", "The slab of TeO₂ carries a field, by which its levels are put 0.30 eV lower at the interface than in its middle. The values are less sure for that.", "The crystals have begun to react or mix, and the values include that. These atoms have lost at least half of their shortest bonds to their own crystal, and are bonded to the other: 2 O of TeO₂ (from Te to Ga).", "Alone, the slab of GaAsO₄ has rearranged, moving an atom of O by 1.4 Å. Its bare levels are that slab's, and the work is measured against it.", "In the joined cell, through much of the slab of TeO₂, some distances between neighbours have changed by about 0.3 Å beyond any strain, so it may no longer have the structure that is named."]}, "run_times": ["structure search with the learned potential PET-MAD and D3 (240 atoms): 2,164 s on 16 vCPUs (AMD EPYC).", "r²SCAN+rVV10 potentials and edges of a bulk crystal in our DFT code, 2 runs (12 to 18 atoms): 5 to 16 s each on 16 vCPUs (AMD EPYC).", "HSE06 band edges of a bulk crystal in our DFT code, 2 runs (12 to 18 atoms): 10 to 16 s each on 16 vCPUs (AMD EPYC).", "r²SCAN+rVV10 relaxation of a slab in our DFT code, 3 runs (120 to 240 atoms): 70 to 880 s each on 16 vCPUs (AMD EPYC, Intel Xeon).", "r²SCAN+rVV10 single point of a slab in our DFT code (240 atoms): 323 s on 60 vCPUs (Intel Xeon).", "r²SCAN+rVV10 single point of a slab in our DFT code, 2 runs (120 atoms): 313 to 316 s each on 16 vCPUs (Intel Xeon)."]}